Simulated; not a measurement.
{"formula": "SrMg3(P2O7)2", "space_group": "P2_1/c", "property": "lattice thermal conductivity", "of": {"temperature_K": 600}, "method": {"name": "the phonons' Boltzmann equation with three-phonon, four-phonon and isotope scattering, and wave-like tunnelling between branches, on forces from r²SCAN", "program": "The DFT code, phono3py 4.13 and FourPhonon 1.3, with our own scripts for the force constants", "known_error": "In our test of r²SCAN near 300 K on 44 crystals that are bonded in three dimensions, it lay typically 13% above single crystals' measured values and 50% above polycrystals', and one in ten was off by a factor of 2."}, "notes": ["The crystal is taken as perfectly ordered, and any mixing of its elements on one kind of site, as in a solid solution, would usually lower the conductivity, and greatly if their masses differ widely.", "The conductivity is a mean over directions, for the perfect lattice as it is at 0 K, whether or not that survives to this temperature.", "The force constants were fitted to the forces in 70 randomly displaced supercells, with Born charges found by perturbation theory with r²SCAN.", "The strongest bonds set the cubic forces' share, which says little of a loosely held atom.", "The carriers' medians are weighted by the heat that each mode carries, and that of the free path needn't be the product of the other two. These medians follow whichever modes still carry the heat, so more scattering can raise them.", "Branches are counted from the lowest at each wavevector.", "The phonons' mesh has 125 wavevectors, and a listed mode's share of the heat is that of all its equivalent wavevectors together. The modes nearest Γ also stand for the longer waves that the mesh misses, so their shares, and those of the lowest frequencies, depend on the mesh.", "Tunnelling between branches is in the conductivity, and is left out of the shares of the heat and of the medians.", "Wavevectors q are in the reciprocal axes of the conventional cell.", "The remaining notes are on the crystal's structure and ground state.", "The gap in r²SCAN is typically 20 to 30% too narrow, by our tests."], "structure": {"cell": {"a": 7.48, "b": 7.68, "c": 9.501, "beta": 112.17}, "sites": [["Sr", "2a", 0, 0, 0], ["Mg", "2b", 0.5, 0, 0], ["Mg", "4e", 0.3157, 0.124, 0.4719], ["P", "4e", 0.1046, 0.0586, 0.7015], ["P", "4e", 0.3873, 0.7048, 0.194], ["O", "4e", 0.0981, 0.5203, 0.8074], ["O", "4e", 0.1271, 0.1794, 0.5841], ["O", "4e", 0.1799, 0.6302, 0.1771], ["O", "4e", 0.2337, 0.1174, 0.8641], ["O", "4e", 0.3442, 0.6231, 0.6111], ["O", "4e", 0.4712, 0.5771, 0.1129], ["O", "4e", 0.4964, 0.711, 0.3648]], "relaxed_in": "r²SCAN", "starting_structure": "a guess, made by putting other elements into another crystal's structure, and relaxing or resizing it with learned potentials"}, "values": {"conductivity_W_per_m_K": 2.1, "conductivity_by_axis_W_per_m_K": {"a": 2.1, "b": 1.9, "c": 2.2}, "principal_conductivities_W_per_m_K": [1.9, 2.1, 2.3], "isotopically_pure_conductivity_W_per_m_K": 2.1, "conductivity_in_100_nm_grains_W_per_m_K": 1.9, "conductivity_by_axis_within_one_100_nm_grain_W_per_m_K": {"a": 1.9, "b": 1.6, "c": 1.9}, "frequency_below_which_heat_is_carried_in_100_nm_grains_cm-1": {"50%": 72, "90%": 257}, "percent_of_heat_by_the_lowest_three_branches_in_100_nm_grains": 65, "lattice_thermal_diffusivity_mm2_per_s": 0.67, "isochoric_heat_capacity_MJ_per_m3_K": 3.1, "heat_carriers": {"median_free_path_nm": 15, "median_speed_km_per_s": 3.5, "median_lifetime_ps": 3.2, "percent_of_heat_capacity_that_carries_half_the_heat": 0.42}, "frequency_below_which_heat_is_carried_cm-1": {"50%": 67, "90%": 232}, "percent_of_heat_by_frequency_cm-1": {"0 to 50": 26, "50 to 100": 46, "100 to 150": 9, "150 to 200": 5, "200 to 250": 5, "250 to 300": 1, "300 to 350": 1, "350 to 400": 1, "over 400": 5}, "percent_of_heat_by_branch": {"1": 23, "2": 27, "3": 21, "4": 1, "5": 2, "6": 2, "7 to 132": 25}, "modes_that_carry_the_most_heat": [{"branch": 3, "at": "q = (0, 0, 1/5)", "equivalent_wavevectors": 2, "frequency_cm-1": 59, "speed_km_per_s": 7.5, "lifetime_ps": 7.5, "percent_of_heat": 6.1}, {"branch": 2, "at": "q = (0, 1/5, 0)", "equivalent_wavevectors": 2, "frequency_cm-1": 39, "speed_km_per_s": 4.3, "lifetime_ps": 11, "percent_of_heat": 3.7}, {"branch": 1, "at": "q = (0, 1/5, 1/5)", "equivalent_wavevectors": 4, "frequency_cm-1": 47, "speed_km_per_s": 3.9, "lifetime_ps": 8.3, "percent_of_heat": 3.6}, {"branch": 2, "at": "q = (1/5, 0, −1/5)", "equivalent_wavevectors": 2, "frequency_cm-1": 42, "speed_km_per_s": 4.2, "lifetime_ps": 11, "percent_of_heat": 3.5}, {"branch": 3, "at": "q = (1/5, 0, 0)", "equivalent_wavevectors": 2, "frequency_cm-1": 65, "speed_km_per_s": 6.1, "lifetime_ps": 4.2, "percent_of_heat": 2.8}, {"branch": 3, "at": "q = (0, 1/5, 1/5)", "equivalent_wavevectors": 4, "frequency_cm-1": 79, "speed_km_per_s": 5.5, "lifetime_ps": 2.9, "percent_of_heat": 2.5}, {"branch": 3, "at": "q = (1/5, 0, −1/5)", "equivalent_wavevectors": 2, "frequency_cm-1": 67, "speed_km_per_s": 6.5, "lifetime_ps": 3.2, "percent_of_heat": 2.5}, {"branch": 1, "at": "q = (1/5, 0, −1/5)", "equivalent_wavevectors": 2, "frequency_cm-1": 39, "speed_km_per_s": 3.8, "lifetime_ps": 9.1, "percent_of_heat": 2.3}], "heat_capacity_weighted_anharmonic_linewidth_percent_of_frequency": 3.4, "cubic_forces_at_classical_thermal_displacements_percent_of_harmonic": 18, "four_phonon_percent_of_heat_carrying_phonons_scattering": 10, "tunnelling_percent_of_conductivity": 33}, "ground_state": {"method": "r²SCAN", "program": "dft", "energy_above_hull_meV_per_atom": 0, "magnetic_order": "none"}, "notes_on_the_results": {"notes": ["The direction of the lowest principal value lies along b.", "The conductivity would be 9% higher without four-phonon scattering, and unchanged in the relaxation-time approximation.", "Our own correction for the longest sound waves, which phono3py's mesh samples poorly, gives 13% of the conductivity.", "The grains' walls are taken to scatter every phonon. The conductivity in grains includes 0.69 W/(m K) of tunnelling, which was calculated again with the walls' scattering added to the modes' widths. The values by axis within one grain include tunnelling.", "Tunnelling isn't calculated again for the mean values without four-phonon scattering and with one isotope of each element, but is held at 0.69 W/(m K).", "By the fitted force constants, the lowest optical mode at Γ is 88 cm⁻¹, with 73% of its kinetic energy on Sr and 14% on O; and the lowest mode of the waves that double the cell, at q = (0, 0, 1/2), is 71 cm⁻¹, with 37% of its kinetic energy on O, 35% on Sr and 19% on P. A mode can be low because its atoms are heavy, so these shares needn't show which atom is held most loosely.", "A separate calculation of its harmonic spectrum, by frozen waves, found no imaginary mode at its own wavevectors."]}, "run_times": {"this_property": ["Drawing of randomly displaced supercells: 7 s on 4 vCPUs (AMD EPYC).", "r²SCAN single point, 74 runs: from 7 s (132 atoms, 2 k-points) to 62 s (220 atoms, 4 k-points) on 16 vCPUs, summing to 26 min.", "r²SCAN DFPT permittivity and Born charges with their ground state (44 atoms, 3×3×3 k-mesh, further k-points of its own for the field's response): 37 s on 16 vCPUs (Intel Xeon).", "phono3py and FourPhonon, phonon Boltzmann transport with three-phonon scattering and randomly sampled four-phonon processes, after a fit of force constants to given forces (44 atoms, 125 three-phonon q-points): 21 min on 16 vCPUs (Intel Xeon).", "Together these used 13 vCPU-hours."]}}